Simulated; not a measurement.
{"series": "Local modes of C_O–Sc_Hf(-1) across hosts", "what_changes": "the host", "about": "These values are gathered from the members' own records, and the series may have further members that aren't given here. A pair of members is compared in the methods that have both. The methods disagree on it if two put it in opposite orders, each by more than any stated margin, and it's otherwise too close to tell if one is within that margin. Signs are counted likewise. A percentage is null where the mean size is within the margin. Agreement between methods doesn't show that they're right.", "quantities": [{"quantity": "the harmonic wavenumber of the highest local vibrational mode of the defect's light atoms and their neighbours, in cm⁻¹", "methods_and_checks": ["Plane-wave PAW DFT in VASP, by finite displacements, in cells of 64 to 224 sites. Each method relaxes the defect itself, on one fixed lattice. A mode counts as local only outside the host's phonon bands, so a defect with none may still vibrate faster than one whose mode lies in a gap between them. Another method's value is for the mode that is highest in r²SCAN, though it may not be that method's own highest. It's r²SCAN's value times their ratio, which may be from a smaller cell or fewer k-points. A small v is a vacancy. For modes of heavier atoms, r²SCAN passed a check against 45 measured lines in semiconductors, with none in an oxide. It found no mode for one. Its harmonic values of the rest were 2.0% off on average and 9% at worst, and its changes between defects in one host were 8% off, with the right sign in 269 of the 270 that were over 3%. HSE06 was about 2% off, and PBEsol and RPBE 3 to 4% too low."], "members": [{"member": "Hf₀.₅Zr₀.₅O₂ in hafnia's polar orthorhombic form, with Hf and Zr in alternate (001) planes", "note": "In r²SCAN it lies 3% above the host's phonon bands, but so near them that the longest longitudinal optical waves, which the cell lacks, may reach it. The light atom with the largest share is C (65%), which is nearest to O at 1.52 Å and Zr at 2.17 Å.", "r²SCAN": 811.0, "HSE06": 879.0, "PBEsol": 856.0, "RPBE": 807.0}, {"member": "polar orthorhombic HfO₂", "note": "In r²SCAN it lies 2% above the host's phonon bands, but so near them that the longest longitudinal optical waves, which the cell lacks, may reach it. The light atom with the largest share is C (58%), which is nearest to O at 1.55 Å and Hf at 2.16 Å. Its form may be metastable in r²SCAN.", "r²SCAN": 802.0, "HSE06": 852.0, "PBEsol": 822.0, "RPBE": 795.0}], "agreement": {"margin": 10.0, "all methods": {"on_each_member's_sign": {"agree": 2, "disagree": 0}, "on_each_pair's_order": {"agree": 0, "disagree": 0, "too_close_to_tell": 1}}, "HSE06 against r²SCAN": {"on_each_member's_sign": {"agree": 2, "disagree": 0}, "on_each_pair's_order": {"agree": 0, "disagree": 0, "too_close_to_tell": 1}, "mean_difference": 59.0, "mean_absolute_difference_as_percent_of_the_mean_size": 7.3, "mean_absolute_difference_in_changes_between_members_as_percent_of_their_mean_size": null}, "PBEsol against r²SCAN": {"on_each_member's_sign": {"agree": 2, "disagree": 0}, "on_each_pair's_order": {"agree": 0, "disagree": 0, "too_close_to_tell": 1}, "mean_difference": 32.5, "mean_absolute_difference_as_percent_of_the_mean_size": 4.0, "mean_absolute_difference_in_changes_between_members_as_percent_of_their_mean_size": null}, "RPBE against r²SCAN": {"on_each_member's_sign": {"agree": 2, "disagree": 0}, "on_each_pair's_order": {"agree": 0, "disagree": 0, "too_close_to_tell": 1}, "mean_difference": -5.5, "mean_absolute_difference_as_percent_of_the_mean_size": 0.7, "mean_absolute_difference_in_changes_between_members_as_percent_of_their_mean_size": null}}}]}